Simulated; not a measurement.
{"property": "binding of a point defect to a dislocation", "host": "Rh", "host_structure": "fcc", "dislocation": "1/2⟨110⟩ 60° dislocation", "burgers_vector": "1/2⟨110⟩, 2.67 Å long", "line": "⟨110⟩", "glide_plane": "{111}", "defect": "Ir in place of Rh", "series": ["Substitutes for Rh, and its vacancy, at the 1/2⟨110⟩ 60° dislocation in Rh, by defect", "Ir in place of Rh at the dislocations of Rh, by dislocation", "Substitutional Ir at the 1/2⟨110⟩ 60° dislocation in fcc elements, by host"], "definition": "The defect's energy in the perfect crystal less that at its best place found at the core, each over the same cell without it, so that a positive value means attraction. The defect is defined by the atoms added and removed, and may take any shape.", "cell": "A periodic cell of 630 atoms, 8.0 Å long along the line, has two straight dislocations of opposite sign. Each lies 24 Å from the nearest other, and the cell was strained to cancel its mean normal stresses across the line, which leaves shear stresses of up to 1.8 GPa. Like dislocations repeat every 41 Å on a glide plane, which makes a split or spread core narrower than a lone one. One dislocation takes the defect.", "method": "Plane-wave PAW DFT in our DFT code, at 0 K, with no vibrations or spin–orbit coupling. Every run has a cutoff of 330 eV (the middle of its fade, and below the program's default for many elements), with our DFT code's larger frozen core for Rh, and Gaussian smearing of 0.25 eV. PBEsol relaxed the structures, at its own lattice. The values in r²SCAN and RPBE are single points on those, scaled to each one's own volume. Each supercell's energy follows our DFT code's search for lower electronic states, magnetic ones included. The reference is a perfect supercell of 243 atoms with the same length along the line. Forces are under 0.02 eV/Å, with the atoms over 11 Å across the line from the defect held, on a 1×1×2 k-mesh that is shifted by a quarter step. Half-shifted meshes of 2×3×8 and 3×3×8 in the two cells, run from the same moments with no new search, change PBEsol's binding by +0.01 eV, which is added to each method's value. They also decide between places within 0.08 eV.", "search": "At the core the learned potential PET-MAD made 42 relaxations, from unlike sites and from random leaps. DFT relaxed 6 structures: the lowest of those and some sites picked for their strain or bonding. The perfect crystal was searched likewise, with 1 in DFT.", "known_errors": "This kind of calculation narrowly missed its check against measurements. r²SCAN gave 9 of 13 bindings within a factor of 1.5 (median error 18%), while H in Al, N in Fe, O in Ta and Ag in Al were 36 to 70% too weak. Differences between like cases had 13 of 16 signs right, but a median error of 53%, where 50% was allowed. That covers only the hosts Al, Fe, Ni, Cu, Ag, Ta and W. In a test with embedded-atom potentials, this cell bound a vacancy 15% more strongly in Al and 26% more strongly in Cu than a cell over twice as wide. In 5 DFT repeats, a line at least half as long again changed the binding by 0.015 eV (3%) on average. In 11 random cases, a search twice as wide and from another seed changed none by over 0.03 eV (3%). On nine bindings in Al, Cu, Mo and W, eight of them in smaller cells, r²SCAN in VASP differed by 0.012 eV (2%) on average, and by at most 0.035 eV (9%). On 27 in Al, Nb and Ta it differed by 0.029 eV (4%) on average, and most for Fe, whose moments differed too: by 0.12 eV (14%) in Ta, and by 0.23 eV in Nb, where our DFT code found no binding. In 58 tests of r²SCAN, PBEsol and RPBE on small cells, these settings gave forces within 0.5% of those at 600 eV with the default cores.", "binding_energy_eV": {"PBEsol": 0.03, "r²SCAN": 0.02, "RPBE": 0.01}, "agreement": "At least one is within 0.03 eV of zero, so the sign is unsure. They span 0.02 eV, or 100% of their mean size.", "by_place": {"about": "PBEsol's binding at each unlike place that it relaxed, on the relaxations' mesh, plus the finer meshes' change of the best place's binding. So the other rows can be 0.1 eV off.", "columns": ["x from the core's middle (Å)", "y", "the clean site's volume (% over the crystal's)", "nearest atoms", "binding (eV)"], "rows": [[-3.6, 3.4, 4.4, "12 Rh at 2.64–2.79 Å", 0.03], [-1.9, 5.6, 3.3, "12 Rh at 2.64–2.76 Å", 0.02], [3.1, -11.9, -0.2, "12 Rh at 2.65–2.68 Å", 0.0, "between the dislocations"], [-4.4, -3.1, -3.2, "12 Rh at 2.59–2.71 Å", -0.04], [-2.6, 1.3, 7.3, "12 Rh at 2.59–2.96 Å", -0.08], [6.0, -0.9, -0.8, "11 Rh at 2.54–2.68 Å", -0.08]]}, "structures_in_PBEsol": {"about": "Of the main states. Atoms are given in Å from the guest, with z along the line, and at the core y normal to {111}. The crystal's nearest neighbours are 2.67 Å apart. A Löwdin charge depends on its basis, and suits only a comparison of the two places.", "clean_core": {"atoms_unlike_the_crystal's_by_common_neighbour_analysis_in_2.67_ang_of_line": {"hcp": 7, "other": 3}}, "at_the_core": {"ang_from_the_core's_middle": 5.0, "side": "away from the extra half-plane (stretched)", "clean_site's_Voronoi_volume_percent_over_the_crystal's": 4.4, "nearest_atoms": "12 Rh at 2.64–2.79 Å", "ang_off_its_site": 0.0, "host_atoms_that_moved_over_0.3_bonds": 0, "Lowdin_charge_e": 0.24, "moment_added_to_the_cell_muB": 0.0, "atoms": ["Ir 0.00 0.00 0.00", "Rh 0.89 -2.15 1.25", "Rh -0.76 2.20 -1.27", "Rh -1.65 -2.09 -0.09", "Rh 0.00 0.00 2.67", "Rh 0.00 0.00 -2.67", "Rh 1.63 2.15 0.09", "Rh -0.76 2.20 1.40", "Rh 0.88 -2.15 -1.42", "Rh -2.41 0.09 1.31", "Rh 2.44 -0.01 -1.30", "Rh -2.41 0.09 -1.35", "Rh 2.43 -0.01 1.36", "Rh -1.67 -2.10 2.58", "Rh 1.64 2.16 -2.59", "Rh -1.66 -2.10 -2.78", "Rh 1.64 2.16 2.77", "Rh -3.17 2.30 0.04", "Rh 3.38 -2.15 -0.08"]}, "in_the_perfect_crystal": {"nearest_atoms": "12 Rh at 2.67 Å", "ang_off_its_site": 0.0, "host_atoms_that_moved_over_0.3_bonds": 0, "Lowdin_charge_e": 0.24, "moment_added_to_the_cell_muB": 0.0, "atoms": ["Ir 0.00 0.00 0.00", "Rh 0.00 0.00 -2.67", "Rh 0.00 0.00 2.67", "Rh 1.54 2.18 0.00", "Rh -1.54 -2.18 0.00", "Rh 0.77 -2.18 1.34", "Rh -2.31 0.00 1.34", "Rh 2.31 0.00 -1.34", "Rh -0.77 2.18 1.34", "Rh -0.77 2.18 -1.34", "Rh 2.31 0.00 1.34", "Rh 0.77 -2.18 -1.34", "Rh -2.31 0.00 -1.34", "Rh -1.55 -2.19 2.68", "Rh 1.55 2.19 -2.68", "Rh 3.09 -2.19 0.00", "Rh 1.55 2.19 2.68", "Rh -1.55 -2.19 -2.68", "Rh -3.09 2.19 0.00"]}}, "run_times": ["PBEsol relaxation of the host alone in the dipole's cell, with a search for lower electronic states, in our DFT code (630 atoms): 153 s on one H200.", "a search of a defect's sites and shapes, with the learned potential PET-MAD, 2 runs (243 to 630 atoms): 81 to 113 s each on 16 vCPUs (Intel Xeon).", "PBEsol relaxation of the defect in the dipole's cell, with a search for lower electronic states, in our DFT code, 5 runs (630 atoms): 144 to 148 s each on one H100.", "PBEsol relaxation of the defect in the dipole's cell, with a search for lower electronic states, in our DFT code (630 atoms): 135 s on one H200.", "PBEsol single point of the host alone in the dipole's cell, on a finer mesh, in our DFT code (630 atoms): 138 s on one H200.", "PBEsol single point of the defect in the dipole's cell, on a finer mesh, in our DFT code (630 atoms): 138 s on one H200.", "PBEsol single point of the defect in the dipole's cell, on a finer mesh, in our DFT code, 2 runs (630 atoms): 199 to 202 s each on one H100.", "r²SCAN single point of the defect in the dipole's cell, with a search for lower electronic states, in our DFT code (630 atoms): 241 s on one H200.", "r²SCAN single point of the host alone in the dipole's cell, with a search for lower electronic states, in our DFT code (630 atoms): 235 s on one H200.", "RPBE single point of the defect in the dipole's cell, with a search for lower electronic states, in our DFT code (630 atoms): 135 s on one H100.", "RPBE single point of the host alone in the dipole's cell, with a search for lower electronic states, in our DFT code (630 atoms): 135 s on one H200.", "PBEsol relaxation of the host alone in the perfect supercell, with a search for lower electronic states, in our DFT code (243 atoms): 627 s on 16 vCPUs (AMD EPYC).", "PBEsol relaxation of the defect in the perfect supercell, with a search for lower electronic states, in our DFT code (243 atoms): 570 s on 16 vCPUs (AMD EPYC).", "PBEsol single point of the host alone in the perfect supercell, on a finer mesh, in our DFT code (243 atoms): 26 s on one H100.", "PBEsol single point of the defect in the perfect supercell, on a finer mesh, in our DFT code (243 atoms): 24 s on one H200.", "r²SCAN single point of the defect in the perfect supercell, with a search for lower electronic states, in our DFT code (243 atoms): 1,153 s on 16 vCPUs (AMD EPYC).", "r²SCAN single point of the host alone in the perfect supercell, with a search for lower electronic states, in our DFT code (243 atoms): 1,103 s on 16 vCPUs (AMD EPYC).", "RPBE single point of the defect in the perfect supercell, with a search for lower electronic states, in our DFT code (243 atoms): 536 s on 16 vCPUs (AMD EPYC).", "RPBE single point of the host alone in the perfect supercell, with a search for lower electronic states, in our DFT code (243 atoms): 514 s on 16 vCPUs (AMD EPYC)."]}